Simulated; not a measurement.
{"series": "Diffusion of Na along interfaces of Ir (fcc)", "what_changes": "the liner or cap", "about": "These values are gathered from the members' own records, and the series may have further members that aren't given here. A pair of members is compared in the methods that have both. The methods disagree on it if two put it in opposite orders, each by more than any stated margin, and it's otherwise too close to tell if one is within that margin. Signs are counted likewise. A percentage is null where the mean size is within the margin. Agreement between methods doesn't show that they're right.", "quantities": [{"quantity": "activation energy in the easiest direction, in eV", "methods_and_checks": ["r²SCAN forms and saddles in the DFT code, from a learned potential's search, with the other methods as single points on those structures, scaled to their own lattices. They're at 0 K, with one defect in a small periodic cell. Each activation energy counts from the lowest state in its own cell, so an interface that binds the mover can have a higher one than the crystal and still carry more. H, B, C, N and O were made to travel only as interstitials. Guests weren't tried inside the liner or cap. This sort missed its lab check, of activation energies along wires' interfaces. Differences between liners or caps were off by 0.39 eV, or 128% of their measured size. Real liners and caps are often amorphous, and ours are crystals."], "members": [{"member": "coincidence interface of Ir(111) with O-terminated α-quartz SiO2(0001)", "note": "For Na in place of Ir, with one Ir vacancy, at the interface: in this narrow cell it can travel through its periodic image, by a closed row of displaced atoms or by leaving a part of itself behind, which is no lone defect's route. Such forms, and the hops whose proposed paths do so, were set aside. For Na in place of Ir, with one Ir vacancy, at the interface: in its lowest form the two sides have sheared by 0.4 Å, which one defect couldn't do to a wide interface, so its energy depends on the cell's coverage. For Na as an interstitial, or on a site beside an interstitial Ir atom, at the interface: in this narrow cell it can travel through its periodic image, by a closed row of displaced atoms or by leaving a part of itself behind, which is no lone defect's route. Such forms, and the hops whose proposed paths do so, were set aside. For Na as an interstitial, or on a site beside an interstitial Ir atom, at the interface: the host can rebuild around it into a structure that is 0.75 eV lower in r²SCAN, at the relaxations' settings. That was set aside, so its forms here are only metastable, and a route through rebuilt ones might have a lower top. For Na as an interstitial, or on a site beside an interstitial Ir atom, at the interface: it probably lies lower just beyond the searched zone, so it may not stay at the interface.", "r²SCAN": 2.98, "PBEsol": 3.27, "RPBE": 2.85}, {"member": "coincidence interface of Ir(111) with Ti-terminated TiN(111)", "note": "For Na in place of Ir, with one Ir vacancy, at the interface: the host can rebuild around it into a structure that is 0.92 eV lower in r²SCAN, at the relaxations' settings. That was set aside, so its forms here are only metastable, and a route through rebuilt ones might have a lower top.", "r²SCAN": 3.65, "PBEsol": 3.9, "RPBE": 3.35}], "agreement": {"margin": 0.05, "all methods": {"on_each_member's_sign": {"agree": 2, "disagree": 0}, "on_each_pair's_order": {"agree": 1, "disagree": 0}}, "PBEsol against r²SCAN": {"on_each_member's_sign": {"agree": 2, "disagree": 0}, "on_each_pair's_order": {"agree": 1, "disagree": 0}, "mean_difference": 0.27, "mean_absolute_difference_as_percent_of_the_mean_size": 8.1, "mean_absolute_difference_in_changes_between_members_as_percent_of_their_mean_size": 6.0}, "RPBE against r²SCAN": {"on_each_member's_sign": {"agree": 2, "disagree": 0}, "on_each_pair's_order": {"agree": 1, "disagree": 0}, "mean_difference": -0.215, "mean_absolute_difference_as_percent_of_the_mean_size": 6.5, "mean_absolute_difference_in_changes_between_members_as_percent_of_their_mean_size": 25.4}}}, {"quantity": "segregation energy of the lowest state, in eV (negative where it's bound)", "methods_and_checks": ["r²SCAN forms and saddles in the DFT code, from a learned potential's search, with the other methods as single points on those structures, scaled to their own lattices. They're at 0 K, with one defect in a small periodic cell. Each activation energy counts from the lowest state in its own cell, so an interface that binds the mover can have a higher one than the crystal and still carry more. H, B, C, N and O were made to travel only as interstitials. Guests weren't tried inside the liner or cap. This sort missed its lab check, of activation energies along wires' interfaces. Differences between liners or caps were off by 0.39 eV, or 128% of their measured size. Real liners and caps are often amorphous, and ours are crystals."], "members": [{"member": "coincidence interface of Ir(111) with O-terminated α-quartz SiO2(0001)", "note": "For Na in place of Ir, with one Ir vacancy, at the interface: in this narrow cell it can travel through its periodic image, by a closed row of displaced atoms or by leaving a part of itself behind, which is no lone defect's route. Such forms, and the hops whose proposed paths do so, were set aside. For Na in place of Ir, with one Ir vacancy, at the interface: in its lowest form the two sides have sheared by 0.4 Å, which one defect couldn't do to a wide interface, so its energy depends on the cell's coverage. For Na as an interstitial, or on a site beside an interstitial Ir atom, at the interface: in this narrow cell it can travel through its periodic image, by a closed row of displaced atoms or by leaving a part of itself behind, which is no lone defect's route. Such forms, and the hops whose proposed paths do so, were set aside. For Na as an interstitial, or on a site beside an interstitial Ir atom, at the interface: the host can rebuild around it into a structure that is 0.75 eV lower in r²SCAN, at the relaxations' settings. That was set aside, so its forms here are only metastable, and a route through rebuilt ones might have a lower top. For Na as an interstitial, or on a site beside an interstitial Ir atom, at the interface: it probably lies lower just beyond the searched zone, so it may not stay at the interface.", "r²SCAN": -3.89, "PBEsol": -3.84, "RPBE": -3.99}, {"member": "coincidence interface of Ir(111) with Ti-terminated TiN(111)", "note": "For Na in place of Ir, with one Ir vacancy, at the interface: the host can rebuild around it into a structure that is 0.92 eV lower in r²SCAN, at the relaxations' settings. That was set aside, so its forms here are only metastable, and a route through rebuilt ones might have a lower top.", "r²SCAN": -0.29, "PBEsol": -0.27, "RPBE": -0.29}], "agreement": {"margin": 0.05, "all methods": {"on_each_member's_sign": {"agree": 2, "disagree": 0}, "on_each_pair's_order": {"agree": 1, "disagree": 0}}, "PBEsol against r²SCAN": {"on_each_member's_sign": {"agree": 2, "disagree": 0}, "on_each_pair's_order": {"agree": 1, "disagree": 0}, "mean_difference": 0.035, "mean_absolute_difference_as_percent_of_the_mean_size": 1.7, "mean_absolute_difference_in_changes_between_members_as_percent_of_their_mean_size": 0.8}, "RPBE against r²SCAN": {"on_each_member's_sign": {"agree": 2, "disagree": 0}, "on_each_pair's_order": {"agree": 1, "disagree": 0}, "mean_difference": -0.05, "mean_absolute_difference_as_percent_of_the_mean_size": 2.4, "mean_absolute_difference_in_changes_between_members_as_percent_of_their_mean_size": 2.8}}}, {"quantity": "activation energy in the easiest direction less the perfect crystal's, in eV", "methods_and_checks": ["r²SCAN forms and saddles in the DFT code, from a learned potential's search, with the other methods as single points on those structures, scaled to their own lattices. They're at 0 K, with one defect in a small periodic cell. Each activation energy counts from the lowest state in its own cell, so an interface that binds the mover can have a higher one than the crystal and still carry more. H, B, C, N and O were made to travel only as interstitials. Guests weren't tried inside the liner or cap. This sort missed its lab check, of activation energies along wires' interfaces. Differences between liners or caps were off by 0.39 eV, or 128% of their measured size. Real liners and caps are often amorphous, and ours are crystals."], "members": [{"member": "coincidence interface of Ir(111) with O-terminated α-quartz SiO2(0001)", "note": "For Na in place of Ir, with one Ir vacancy, at the interface: in this narrow cell it can travel through its periodic image, by a closed row of displaced atoms or by leaving a part of itself behind, which is no lone defect's route. Such forms, and the hops whose proposed paths do so, were set aside. For Na in place of Ir, with one Ir vacancy, at the interface: in its lowest form the two sides have sheared by 0.4 Å, which one defect couldn't do to a wide interface, so its energy depends on the cell's coverage. For Na as an interstitial, or on a site beside an interstitial Ir atom, at the interface: in this narrow cell it can travel through its periodic image, by a closed row of displaced atoms or by leaving a part of itself behind, which is no lone defect's route. Such forms, and the hops whose proposed paths do so, were set aside. For Na as an interstitial, or on a site beside an interstitial Ir atom, at the interface: the host can rebuild around it into a structure that is 0.75 eV lower in r²SCAN, at the relaxations' settings. That was set aside, so its forms here are only metastable, and a route through rebuilt ones might have a lower top. For Na as an interstitial, or on a site beside an interstitial Ir atom, at the interface: it probably lies lower just beyond the searched zone, so it may not stay at the interface.", "r²SCAN": -1.14, "PBEsol": -1.19, "RPBE": -0.96}, {"member": "coincidence interface of Ir(111) with Ti-terminated TiN(111)", "note": "For Na in place of Ir, with one Ir vacancy, at the interface: the host can rebuild around it into a structure that is 0.92 eV lower in r²SCAN, at the relaxations' settings. That was set aside, so its forms here are only metastable, and a route through rebuilt ones might have a lower top.", "r²SCAN": -0.47, "PBEsol": -0.56, "RPBE": -0.46}], "agreement": {"margin": 0.05, "all methods": {"on_each_member's_sign": {"agree": 2, "disagree": 0}, "on_each_pair's_order": {"agree": 1, "disagree": 0}}, "PBEsol against r²SCAN": {"on_each_member's_sign": {"agree": 2, "disagree": 0}, "on_each_pair's_order": {"agree": 1, "disagree": 0}, "mean_difference": -0.07, "mean_absolute_difference_as_percent_of_the_mean_size": 8.7, "mean_absolute_difference_in_changes_between_members_as_percent_of_their_mean_size": 6.0}, "RPBE against r²SCAN": {"on_each_member's_sign": {"agree": 2, "disagree": 0}, "on_each_pair's_order": {"agree": 1, "disagree": 0}, "mean_difference": 0.095, "mean_absolute_difference_as_percent_of_the_mean_size": 11.8, "mean_absolute_difference_in_changes_between_members_as_percent_of_their_mean_size": 25.4}}}, {"quantity": "activation energy of that mover's dilute flux in the easiest direction less the perfect crystal's, in eV (with the segregation energy counted)", "methods_and_checks": ["r²SCAN forms and saddles in the DFT code, from a learned potential's search, with the other methods as single points on those structures, scaled to their own lattices. They're at 0 K, with one defect in a small periodic cell. Each activation energy counts from the lowest state in its own cell, so an interface that binds the mover can have a higher one than the crystal and still carry more. H, B, C, N and O were made to travel only as interstitials. Guests weren't tried inside the liner or cap. This sort missed its lab check, of activation energies along wires' interfaces. Differences between liners or caps were off by 0.39 eV, or 128% of their measured size. Real liners and caps are often amorphous, and ours are crystals."], "members": [{"member": "coincidence interface of Ir(111) with O-terminated α-quartz SiO2(0001)", "note": "For Na in place of Ir, with one Ir vacancy, at the interface: in this narrow cell it can travel through its periodic image, by a closed row of displaced atoms or by leaving a part of itself behind, which is no lone defect's route. Such forms, and the hops whose proposed paths do so, were set aside. For Na in place of Ir, with one Ir vacancy, at the interface: in its lowest form the two sides have sheared by 0.4 Å, which one defect couldn't do to a wide interface, so its energy depends on the cell's coverage. For Na as an interstitial, or on a site beside an interstitial Ir atom, at the interface: in this narrow cell it can travel through its periodic image, by a closed row of displaced atoms or by leaving a part of itself behind, which is no lone defect's route. Such forms, and the hops whose proposed paths do so, were set aside. For Na as an interstitial, or on a site beside an interstitial Ir atom, at the interface: the host can rebuild around it into a structure that is 0.75 eV lower in r²SCAN, at the relaxations' settings. That was set aside, so its forms here are only metastable, and a route through rebuilt ones might have a lower top. For Na as an interstitial, or on a site beside an interstitial Ir atom, at the interface: it probably lies lower just beyond the searched zone, so it may not stay at the interface.", "r²SCAN": -5.03, "PBEsol": -5.02, "RPBE": -4.95}, {"member": "coincidence interface of Ir(111) with Ti-terminated TiN(111)", "note": "For Na in place of Ir, with one Ir vacancy, at the interface: the host can rebuild around it into a structure that is 0.92 eV lower in r²SCAN, at the relaxations' settings. That was set aside, so its forms here are only metastable, and a route through rebuilt ones might have a lower top.", "r²SCAN": -0.77, "PBEsol": -0.82, "RPBE": -0.74}], "agreement": {"margin": 0.05, "all methods": {"on_each_member's_sign": {"agree": 2, "disagree": 0}, "on_each_pair's_order": {"agree": 1, "disagree": 0}}, "PBEsol against r²SCAN": {"on_each_member's_sign": {"agree": 2, "disagree": 0}, "on_each_pair's_order": {"agree": 1, "disagree": 0}, "mean_difference": -0.02, "mean_absolute_difference_as_percent_of_the_mean_size": 1.0, "mean_absolute_difference_in_changes_between_members_as_percent_of_their_mean_size": 1.4}, "RPBE against r²SCAN": {"on_each_member's_sign": {"agree": 2, "disagree": 0}, "on_each_pair's_order": {"agree": 1, "disagree": 0}, "mean_difference": 0.055, "mean_absolute_difference_as_percent_of_the_mean_size": 1.9, "mean_absolute_difference_in_changes_between_members_as_percent_of_their_mean_size": 1.2}}}]}